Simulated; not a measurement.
{"material": "Fdd2 PtF₄(010) on C2/m Ga₂O₃(100)", "family": "junctions of semiconductors and insulators", "design": {"substrate": "Ga2O3", "film": "PtF4", "fit": 1}, "method": "One abrupt interface between two stoichiometric slabs in vacuum, at 0 K, with the film strained to the substrate. Indices are on the axes of each space group's standard setting. Each crystal was relaxed beforehand in r²SCAN+rVV10 in VASP. The learned potential PET-MAD ranked its faces and endings, and with D3 chose the arrangement, and but for magnetic metals and some other magnets set the film's thinning and inner displacements and each slab's far face, which DFT holds as they are. r²SCAN+rVV10 in our DFT code (PAW, 480 eV, dipole correction) relaxed up to 6 Å on each side of the interface, and the same atoms of each slab alone, for up to three pairs of endings. The values are those of the pair with the highest work of separation less the cost of its two cuts, which is the potential's less what the bare slabs gain in DFT. Band edges are those of the unstrained bulk crystals in HSE06, plus any spin–orbit shift from r²SCAN in VASP, lined up by the atoms' potentials in each slab's middle, and followed to the interface along any field there.", "check_against_measurements": {"summary": "The valence offsets were compared with published measurements on 103 pairs, whatever face was measured, and the conduction offsets on 40, many of them derived from measured gaps. They were 0.91 and 0.93 eV off (root mean square). Half of the valence offsets were within 0.38 eV, but 19 missed by over 1 eV, and the worst by 3.9 eV. Sorted afterwards, those with a face that is said to be made neutral by a partly filled plane, or with a warning of a field, did no better than predicting no change, and those with a gap of over 6 eV were about 1.2 eV off. The work and the dipole are unchecked. About a fifth of the library was added after this comparison: most of its magnets, ordered alloys and semimetals, every crystal of over 24 atoms, and those with Pr, Nd or a noble gas.", "properties": {"valence offset": {"bar": "missed, with a mean error in a change of 0.92 eV, against a bar of 0.35 and 1.76 for predicting no change", "least_change_taken_as_resolved": "0.95 eV"}, "conduction offset": {"bar": "missed, with a mean error in a change of 0.70 eV, against a bar of 0.35 and 1.42 for predicting no change", "least_change_taken_as_resolved": "0.95 eV"}}}, "known_limit": "Our DFT code often warns that a k-mesh, which is shifted off Γ, lacks the crystal's symmetry. For 107 bulk crystals with that warning, the HSE06 gaps were within 0.1 eV of VASP's. Its effect on the slabs is untested.", "warnings": ["Nothing tests how far the two crystals would react in time, or whether this interface could be grown. Other faces, endings or oxygen contents can give very different values."], "caution": "Some of these results are doubtful; see the notes after them.", "substrate": {"formula": "Ga2O3", "space_group": "C2/m", "lattice_lengths_A": [12.235, 3.04, 5.807], "face": "(100)", "cells_in_the_ending": 1, "outer_planes_before_relaxing": "GaO₂, Ga at 1.0 Å, O₂ at 2.1 Å", "on_the_relaxed_bare_face": "each element's outermost atom lies at a depth of 0.0 Å for O and 0.3 Å for Ga", "hse06_gap_eV": 4.17, "r2scan_rvv10_gap_without_spin_orbit_coupling_eV": 2.97, "spin_orbit_coupling_included": true, "bare_ionisation_energy_eV": 8.14, "bare_electron_affinity_eV": 3.97}, "film": {"formula": "PtF4", "space_group": "Fdd2", "lattice_lengths_A": [9.236, 9.595, 5.534], "face": "(010)", "cells_in_the_ending": 1, "outer_planes_before_relaxing": "F, F at 0.8 Å, Pt at 1.6 Å, F₂ at 2.4 Å (the cut goes through a plane of F₂, and leaves it partly filled, with F)", "on_the_relaxed_bare_face": "each element's outermost atom lies at a depth of 0.0 Å for F and 1.4 Å for Pt", "note": "The lattice lengths are the unstrained crystal's, and the bare levels the strained film's.", "hse06_gap_eV": 3.3, "r2scan_rvv10_gap_without_spin_orbit_coupling_eV": 1.82, "spin_orbit_coupling_included": true, "bare_ionisation_energy_eV": 11.6, "bare_electron_affinity_eV": 8.3}, "fit": "2 cells of PtF₄(010) on 3 of Ga₂O₃(100), with [001] along [001], in 53.0 Å² and 200 atoms; the film is strained by +4.9% and −1.3% in the plane and −0.4% along its normal", "values": {"valence_offset_eV": -1.32, "conduction_offset_eV": -2.18, "work_of_separation_J_per_m2": 0.27, "shortest_distance_across_A": 2.02, "interface_dipole_eV": 2.14, "alignment": "staggered (type II), with the lower conduction edge in PtF₄ and the higher valence edge in Ga₂O₃"}, "standard_errors": {}, "definitions": {"valence_offset_eV": "The film's valence edge less the substrate's.", "conduction_offset_eV": "The film's conduction edge less the substrate's.", "work_of_separation_J_per_m2": "The energy to part the interface into two relaxed slabs, with the film still strained.", "shortest_distance_across_A": "The shortest distance between an atom of the substrate and one of the film.", "interface_dipole_eV": "How far joining raises the film's levels against the substrate's, from where a common vacuum level puts them."}, "search": ["the learned potential PET-MAD, with D3's dispersion, relaxed 32 placings, and has a work of separation of 0.65 J/m² for this one", "Ga₂O₃ ends, before relaxing and in one cell of its face, in GaO₂, Ga at 1.0 Å, O₂ at 2.1 Å", "PtF₄ ends, before relaxing and in one cell of its face, in F, F at 0.8 Å, Pt at 1.6 Å, F₂ at 2.4 Å (the cut goes through a plane of F₂, and leaves it partly filled, with F)"], "other_endings": [], "bonding": "shortest distance across 2.02 Å (F–Ga, the film's atom first); contacts within 1.17 times their covalent radii and 0.7 Å of both atoms' shortest: F–Ga 3.8 per nm² at 2.02–2.05 Å, Pt–O 1.9 per nm² at 2.15 Å", "structure": {"cell_A": [[0.0, 5.807, 0.0], [-9.119, 0.0, 0.0], [0.0, 0.0, 56.0]], "symbols": "O O Ga Ga O O Ga Ga O O O O Ga Ga O O Ga Ga O O O O Ga Ga O O Ga Ga O O O O Ga Ga O O Ga Ga O O O O Ga Ga O O Ga Ga O O O O Ga Ga O O Ga Ga O O O O Ga Ga O O Ga Ga O O O O Ga Ga O O Ga Ga O O O O Ga Ga O O Ga Ga O O O O Ga Ga O O Ga Ga O O O O Ga Ga O O Ga Ga O O O O Ga Ga O O Ga Ga O O F F Pt F F F F Pt F F F F Pt F F F F Pt F F F F Pt F F F F Pt F F F F Pt F F F F Pt F F F F Pt F F F F Pt F F F F Pt F F F F Pt F F F F Pt F F F F Pt F F F F Pt F F F F Pt F F", "substrate_atoms": 120, "positions_from_the_learned_potential_A": [[-4.56, 1.22, 6.55], [-4.56, 4.52, 6.57], [-6.08, 5.78, 6.83], [-4.56, 2.87, 7.43], [-6.08, 2.85, 8.49], [-6.08, 5.8, 8.72], [-4.56, 5.77, 9.74], [-3.04, 2.96, 10.44], [-4.56, 4.15, 10.58], [-4.56, 1.57, 10.65], [-6.08, 2.75, 12.47], [-3.04, 0.14, 12.55], [-4.56, 1.35, 12.63], [-6.08, 4.34, 13.44], [-4.56, 4.3, 14.48], [-4.56, 1.48, 14.56], [-6.08, 1.44, 15.6], [-4.56, 4.43, 16.41], [-6.08, 5.64, 16.49], [-6.08, 3.03, 16.58], [-4.56, 4.21, 18.41], [-4.56, 1.6, 18.5], [-6.08, 2.81, 18.58], [-4.56, 5.8, 19.38], [-6.08, 5.76, 20.42], [-6.08, 2.94, 20.51], [-4.56, 2.9, 21.54], [-3.04, 0.08, 22.35], [-4.56, 1.29, 22.43], [-4.56, 4.49, 22.52], [-6.09, 5.67, 24.34], [-3.06, 3.1, 24.42], [-4.59, 4.28, 24.56], [-6.08, 1.47, 25.28], [-4.55, 1.42, 26.25], [-4.68, 4.32, 26.54], [-6.15, 4.5, 27.69], [-4.36, 1.28, 28.14], [-6.64, 3.18, 28.97], [-6.02, 0.43, 28.31], [-1.52, 1.22, 6.55], [-1.52, 4.52, 6.57], [-3.04, 5.78, 6.83], [-1.52, 2.87, 7.43], [-3.04, 2.85, 8.49], [-3.04, 5.8, 8.72], [-1.52, 5.77, 9.74], [-0.0, 2.96, 10.44], [-1.52, 4.15, 10.58], [-1.52, 1.57, 10.65], [-3.04, 2.75, 12.47], [-0.0, 0.14, 12.55], [-1.52, 1.35, 12.63], [-3.04, 4.34, 13.44], [-1.52, 4.3, 14.48], [-1.52, 1.48, 14.56], [-3.04, 1.44, 15.6], [-1.52, 4.43, 16.41], [-3.04, 5.64, 16.49], [-3.04, 3.03, 16.58], [-1.52, 4.21, 18.41], [-1.52, 1.6, 18.5], [-3.04, 2.81, 18.58], [-1.52, 5.8, 19.38], [-3.04, 5.76, 20.42], [-3.04, 2.94, 20.51], [-1.52, 2.9, 21.54], [-0.0, 0.08, 22.35], [-1.52, 1.29, 22.43], [-1.52, 4.49, 22.52], [-3.06, 5.66, 24.33], [-9.1, 3.08, 24.38], [-1.51, 4.27, 24.52], [-3.02, 1.47, 25.25], [-1.49, 1.39, 26.22], [-1.5, 4.37, 26.41], [-3.04, 4.29, 27.41], [-1.49, 1.41, 28.16], [-3.02, 2.62, 28.1], [-2.95, 0.08, 28.29], [-7.6, 1.22, 6.55], [-7.6, 4.52, 6.57], [-0.0, 5.78, 6.83], [-7.6, 2.87, 7.43], [-0.0, 2.85, 8.49], [-0.0, 5.8, 8.72], [-7.6, 5.77, 9.74], [-6.08, 2.96, 10.44], [-7.6, 4.15, 10.58], [-7.6, 1.57, 10.65], [-9.12, 2.75, 12.47], [-6.08, 0.14, 12.55], [-7.6, 1.35, 12.63], [-9.12, 4.34, 13.44], [-7.6, 4.3, 14.48], [-7.6, 1.48, 14.56], [0.0, 1.44, 15.6], [-7.6, 4.43, 16.41], [-9.12, 5.64, 16.49], [0.0, 3.03, 16.58], [-7.6, 4.21, 18.41], [-7.6, 1.6, 18.5], [-9.12, 2.81, 18.58], [-7.6, 5.8, 19.38], [0.0, 5.76, 20.42], [0.0, 2.94, 20.51], [-7.6, 2.9, 21.54], [-6.08, 0.08, 22.35], [-7.6, 1.29, 22.43], [-7.6, 4.49, 22.52], [-9.08, 5.67, 24.33], [-6.09, 3.07, 24.38], [-7.59, 4.28, 24.56], [-9.08, 1.48, 25.27], [-7.58, 1.52, 26.33], [-7.58, 4.39, 26.51], [-0.02, 4.37, 27.53], [-7.69, 1.54, 28.27], [-0.1, 2.72, 28.33], [-9.1, 0.2, 28.36], [-7.43, 4.09, 49.45], [-5.07, 5.67, 48.77], [-3.88, 0.99, 47.88], [-2.76, 5.46, 47.2], [-2.7, 2.4, 47.0], [-0.45, 3.82, 46.22], [-4.97, 3.9, 46.33], [-1.49, 2.26, 45.46], [-7.11, 3.81, 44.69], [-2.58, 3.75, 44.6], [-4.85, 5.2, 43.9], [-4.85, 2.38, 43.87], [-3.79, 3.69, 43.05], [-2.77, 2.34, 42.21], [-2.69, 5.21, 42.23], [-4.97, 3.76, 41.48], [-0.49, 3.79, 41.5], [-6.07, 2.23, 40.66], [-2.51, 3.8, 39.8], [-7.17, 3.75, 39.84], [-4.9, 2.29, 39.08], [-4.79, 5.25, 39.13], [-3.79, 0.78, 38.27], [-2.77, 5.25, 37.43], [-2.69, 2.31, 37.45], [-0.41, 3.76, 36.7], [-5.05, 3.79, 36.72], [-1.51, 2.23, 35.88], [-7.16, 3.84, 35.06], [-2.68, 3.66, 35.06], [-4.84, 5.11, 34.32], [-5.0, 2.36, 34.4], [-3.87, 3.56, 33.49], [-2.75, 2.15, 32.62], [-2.48, 4.9, 32.91], [-5.07, 3.76, 31.89], [-1.54, 4.78, 30.52], [-6.19, 2.4, 30.93], [-3.95, 5.7, 30.85], [-4.56, 2.15, 29.92], [-2.87, 1.18, 49.45], [-0.51, 2.76, 48.77], [-8.44, 3.9, 47.88], [-7.32, 2.56, 47.2], [-7.26, 5.3, 47.0], [-5.01, 0.92, 46.22], [-0.41, 0.99, 46.33], [-6.05, 5.17, 45.46], [-2.55, 0.91, 44.69], [-7.14, 0.85, 44.6], [-0.29, 2.3, 43.9], [-0.29, 5.29, 43.87], [-8.35, 0.78, 43.05], [-7.33, 5.25, 42.21], [-7.25, 2.31, 42.23], [-0.41, 0.85, 41.48], [-5.05, 0.89, 41.5], [-1.51, 5.14, 40.66], [-7.07, 0.9, 39.8], [-2.61, 0.85, 39.84], [-0.34, 5.2, 39.08], [-0.23, 2.35, 39.13], [-8.35, 3.69, 38.27], [-7.33, 2.34, 37.43], [-7.25, 5.21, 37.45], [-4.97, 0.85, 36.7], [-0.49, 0.89, 36.72], [-6.07, 5.14, 35.88], [-2.57, 0.92, 35.04], [-7.09, 0.89, 34.99], [-0.3, 2.39, 34.34], [-0.15, 5.37, 34.32], [-8.32, 0.92, 33.45], [-7.39, 5.35, 32.56], [-7.62, 2.58, 32.32], [-0.39, 1.01, 31.92], [-5.54, 1.27, 32.32], [-2.26, 0.42, 31.49], [-7.45, 1.12, 30.24], [-1.86, 1.73, 30.14]], "relaxed_positions_A": [[-4.56, 1.22, 6.55], [-4.56, 4.52, 6.57], [-6.08, 5.78, 6.83], [-4.56, 2.87, 7.43], [-6.08, 2.85, 8.49], [-6.08, 5.8, 8.72], [-4.56, 5.77, 9.74], [-3.04, 2.96, 10.44], [-4.56, 4.15, 10.58], [-4.56, 1.57, 10.65], [-6.08, 2.75, 12.47], [-3.04, 0.14, 12.55], [-4.56, 1.35, 12.63], [-6.08, 4.34, 13.44], [-4.56, 4.3, 14.48], [-4.56, 1.48, 14.56], [-6.08, 1.44, 15.6], [-4.56, 4.43, 16.41], [-6.08, 5.64, 16.49], [-6.08, 3.03, 16.58], [-4.56, 4.21, 18.41], [-4.56, 1.6, 18.5], [-6.08, 2.81, 18.58], [-4.56, 5.8, 19.38], [-6.08, 5.76, 20.42], [-6.08, 2.94, 20.51], [-4.56, 2.9, 21.54], [-3.04, 0.08, 22.35], [-4.56, 1.29, 22.43], [-4.56, 4.49, 22.52], [-6.09, 5.66, 24.35], [-3.06, 3.1, 24.43], [-4.59, 4.28, 24.55], [-6.09, 1.47, 25.27], [-4.55, 1.42, 26.24], [-4.68, 4.33, 26.54], [-6.16, 4.49, 27.68], [-4.36, 1.28, 28.12], [-6.61, 3.14, 28.97], [-6.02, 0.42, 28.31], [-1.52, 1.22, 6.55], [-1.52, 4.52, 6.57], [-3.04, 5.78, 6.83], [-1.52, 2.87, 7.43], [-3.04, 2.85, 8.49], [-3.04, 5.8, 8.72], [-1.52, 5.77, 9.74], [-0.0, 2.96, 10.44], [-1.52, 4.15, 10.58], [-1.52, 1.57, 10.65], [-3.04, 2.75, 12.47], [0.0, 0.14, 12.55], [-1.52, 1.35, 12.63], [-3.04, 4.34, 13.44], [-1.52, 4.3, 14.48], [-1.52, 1.48, 14.56], [-3.04, 1.44, 15.6], [-1.52, 4.43, 16.41], [-3.04, 5.64, 16.49], [-3.04, 3.03, 16.58], [-1.52, 4.21, 18.41], [-1.52, 1.6, 18.5], [-3.04, 2.81, 18.58], [-1.52, 5.8, 19.38], [-3.04, 5.76, 20.42], [-3.04, 2.94, 20.51], [-1.52, 2.9, 21.54], [0.0, 0.08, 22.35], [-1.52, 1.29, 22.43], [-1.52, 4.49, 22.52], [-3.06, 5.66, 24.34], [-9.1, 3.08, 24.39], [-1.51, 4.28, 24.5], [-3.02, 1.47, 25.23], [-1.5, 1.39, 26.23], [-1.5, 4.38, 26.41], [-3.04, 4.29, 27.41], [-1.49, 1.42, 28.15], [-3.02, 2.63, 28.13], [-2.95, 0.08, 28.31], [-7.6, 1.22, 6.55], [-7.6, 4.52, 6.57], [-0.0, 5.78, 6.83], [-7.6, 2.87, 7.43], [-0.0, 2.85, 8.49], [-0.0, 5.8, 8.72], [-7.6, 5.77, 9.74], [-6.08, 2.96, 10.44], [-7.6, 4.15, 10.58], [-7.6, 1.57, 10.65], [-9.12, 2.75, 12.47], [-6.08, 0.14, 12.55], [-7.6, 1.35, 12.63], [-9.12, 4.34, 13.44], [-7.6, 4.3, 14.48], [-7.6, 1.48, 14.56], [0.0, 1.44, 15.6], [-7.6, 4.43, 16.41], [-9.12, 5.64, 16.49], [0.0, 3.03, 16.58], [-7.6, 4.21, 18.41], [-7.6, 1.6, 18.5], [-9.12, 2.81, 18.58], [-7.6, 5.8, 19.38], [0.0, 5.76, 20.42], [0.0, 2.94, 20.51], [-7.6, 2.9, 21.54], [-6.08, 0.08, 22.35], [-7.6, 1.29, 22.43], [-7.6, 4.49, 22.52], [-9.09, 5.67, 24.34], [-6.09, 3.07, 24.39], [-7.59, 4.28, 24.54], [-9.08, 1.47, 25.27], [-7.58, 1.51, 26.33], [-7.58, 4.38, 26.51], [-0.02, 4.37, 27.52], [-7.69, 1.53, 28.26], [-0.1, 2.73, 28.34], [-9.11, 0.2, 28.37], [-7.43, 4.08, 49.4], [-5.07, 5.66, 48.72], [-3.88, 0.98, 47.83], [-2.76, 5.46, 47.16], [-2.7, 2.39, 46.95], [-0.45, 3.81, 46.18], [-4.97, 3.89, 46.28], [-1.49, 2.26, 45.41], [-7.11, 3.8, 44.65], [-2.58, 3.74, 44.55], [-4.85, 5.19, 43.85], [-4.85, 2.37, 43.83], [-3.79, 3.68, 43.0], [-2.77, 2.33, 42.16], [-2.69, 5.2, 42.18], [-4.97, 3.75, 41.43], [-0.49, 3.78, 41.45], [-6.07, 2.23, 40.61], [-2.51, 3.79, 39.75], [-7.17, 3.74, 39.8], [-4.9, 2.28, 39.04], [-4.79, 5.24, 39.08], [-3.79, 0.78, 38.22], [-2.77, 5.24, 37.38], [-2.69, 2.3, 37.41], [-0.42, 3.75, 36.66], [-5.05, 3.78, 36.67], [-1.51, 2.23, 35.83], [-7.17, 3.84, 35.03], [-2.68, 3.66, 35.05], [-4.86, 5.11, 34.26], [-5.0, 2.37, 34.44], [-3.88, 3.54, 33.48], [-2.77, 2.13, 32.65], [-2.48, 4.84, 32.88], [-5.07, 3.75, 31.89], [-1.51, 4.8, 30.54], [-6.18, 2.37, 30.93], [-3.96, 5.67, 30.91], [-4.56, 2.11, 29.95], [-2.87, 1.18, 49.4], [-0.51, 2.75, 48.72], [-8.44, 3.89, 47.83], [-7.32, 2.55, 47.16], [-7.26, 5.3, 46.95], [-5.01, 0.91, 46.18], [-0.41, 0.98, 46.28], [-6.05, 5.16, 45.41], [-2.55, 0.9, 44.65], [-7.14, 0.84, 44.55], [-0.29, 2.29, 43.85], [-0.29, 5.28, 43.83], [-8.35, 0.78, 43.0], [-7.33, 5.24, 42.16], [-7.25, 2.3, 42.18], [-0.42, 0.85, 41.43], [-5.05, 0.88, 41.45], [-1.51, 5.13, 40.61], [-7.07, 0.89, 39.75], [-2.61, 0.84, 39.8], [-0.34, 5.19, 39.04], [-0.23, 2.34, 39.08], [-8.35, 3.68, 38.22], [-7.33, 2.33, 37.38], [-7.25, 5.2, 37.41], [-4.97, 0.85, 36.66], [-0.49, 0.88, 36.67], [-6.07, 5.13, 35.83], [-2.59, 0.92, 35.02], [-7.09, 0.87, 34.96], [-0.31, 2.39, 34.29], [-0.17, 5.39, 34.3], [-8.32, 0.92, 33.41], [-7.37, 5.35, 32.56], [-7.64, 2.57, 32.31], [-0.39, 0.99, 31.89], [-5.55, 1.3, 32.37], [-2.27, 0.41, 31.49], [-7.43, 1.1, 30.25], [-1.9, 1.74, 30.18]], "largest_force_eV_per_A": 0.066}, "notes_on_the_results": {"warnings": ["Alone, the slab of PtF₄ has states deep in its gap, as a face that isn't fully reconstructed does. Its bare levels, the dipole and the work may therefore be far from a real surface's, and so may the line-up where the crystals hardly bond.", "The joined cell has rearranged, moving an atom of F in PtF₄ by 2.9 Å, and another search could end elsewhere.", "Alone, the slab of PtF₄ has rearranged, moving an atom of F by 1.9 Å, much as in the joined cell. Its bare levels are that slab's, and the work is measured against it."]}, "run_times": ["structure search with the learned potential PET-MAD and D3 (200 atoms): 606 s on 16 vCPUs (AMD EPYC).", "r²SCAN+rVV10 potentials and edges of a bulk crystal in our DFT code, 2 runs (10 atoms): 6 to 12 s each on 16 vCPUs (AMD EPYC).", "HSE06 band edges of a bulk crystal in our DFT code, 2 runs (10 atoms): 10 to 19 s each on 16 vCPUs (AMD EPYC).", "r²SCAN+rVV10 relaxation of a slab in our DFT code, 3 runs (80 to 200 atoms): 106 to 764 s each on 16 vCPUs (AMD EPYC).", "r²SCAN+rVV10 single point of a slab in our DFT code, 3 runs (80 to 200 atoms): 35 to 361 s each on 16 vCPUs (AMD EPYC, Intel Xeon)."]}